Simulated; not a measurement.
{"material": "Fm-3m LaTe(100) on F-43m GaN(100)", "family": "metals on semiconductors and insulators", "design": {"substrate": "GaN F-43m", "film": "LaTe", "fit": 1}, "method": "One abrupt interface between two stoichiometric slabs in vacuum, at 0 K, with the film strained to the substrate. Indices are on the axes of each space group's standard setting. Each crystal was relaxed beforehand in r²SCAN+rVV10 in VASP. The learned potential PET-MAD ranked its faces and endings, and with D3 chose the arrangement, and but for magnetic metals and some other magnets set the film's thinning and inner displacements and each slab's far face, which DFT holds as they are. r²SCAN+rVV10 in our DFT code (PAW, 480 eV, dipole correction) relaxed up to 6 Å on each side of the interface, and the same atoms of each slab alone, for up to three pairs of endings. The values are those of the pair with the highest work of separation less the cost of its two cuts, which is the potential's less what the bare slabs gain in DFT. Band edges are those of the unstrained bulk crystals in HSE06, plus any spin–orbit shift from r²SCAN in VASP, lined up by the atoms' potentials in each slab's middle, and followed to the interface along any field there.", "check_against_measurements": {"summary": "The barriers were compared with published measurements on 249 pairs, whatever face was measured and with a pair's two barriers related by its measured gap, and were 0.45 eV off for electrons and 0.53 for holes (root mean square), with the largest misses on wide gaps. Their differences between two substrates under one metal beat predicting none, though for electrons only narrowly without the gaps of over 5 eV, but those between two metals on one substrate didn't: they were 0.44 eV off against 0.38, though 70% of those measured at 0.2 eV or more had the right sign. The works were compared with those of 62 pairs, mostly from liquid drops on ceramics or glass and then raised by 28% (the median by which the solid metals' calculated surface energies exceed their liquids' measured surface tensions), and were 0.76 J/m² too high on average, most of all on nitrides, SiC and diamond, and their differences were worse than predicting none (1.04 against 0.54 J/m²). The dipole is unchecked. Where two metals' barriers were calculated to differ by 0.65 eV or more, the measured difference was typically a third of that, so a ranking of metals is the calculation's, and may not hold in real contacts. The 25 electron barriers that were calculated at 0.6 eV or less, with 1.5 eV or more for holes, were 0.5 eV too low on average. About a fifth of the library was added after this comparison: most of its magnets, ordered alloys and semimetals, every crystal of over 24 atoms, and those with Pr, Nd or a noble gas. Eleven electron barriers with those metals, seven of them Cr's, were then 0.77 eV off, or 0.43 without Cr on BN, which was 2.2 eV too low. Three more were stopped unfinished.", "properties": {"electron barrier": {"bar": "missed, with an error in a change of substrate of 0.63 eV, against a bar of 0.40 and 1.31 for predicting no change", "least_change_taken_as_resolved": "0.65 eV"}, "hole barrier": {"bar": "missed, with an error in a change of substrate of 0.80 eV, against a bar of 0.40 and 1.71 for predicting no change", "least_change_taken_as_resolved": "0.8 eV"}}, "failed": {"a barrier's change between two metals on one substrate": "an error of 0.44 eV, against a bar of 0.40 and 0.38 for predicting no change", "work of separation": "an error in a change of 1.04 J/m², against a bar of 0.45 and 0.54 for predicting no change"}}, "known_limit": "Against measurements of liquid metals on crystals with a gap, this method's works of separation did worse than predicting no change. They are those of ideal, clean faces, and can be many times the measured ones, above all on diamond, SiC and nitrides. Our DFT code often warns that a k-mesh, which is shifted off Γ, lacks the crystal's symmetry. For 107 bulk crystals with that warning, the HSE06 gaps were within 0.1 eV of VASP's. Its effect on the slabs is untested.", "warnings": ["Nothing tests whether the two crystals would react, or whether this interface could be grown. Other faces, endings or oxygen contents can give very different values."], "caution": "Some of these results are doubtful; see the notes after them.", "substrate": {"formula": "GaN", "space_group": "F-43m", "lattice_lengths_A": [4.497, 4.497, 4.497], "face": "(100)", "cells_in_the_ending": 2, "outer_planes_before_relaxing": "N, Ga₂ at 1.1 Å, N₂ at 2.2 Å", "hse06_gap_eV": 3.0, "r2scan_rvv10_gap_without_spin_orbit_coupling_eV": 2.14, "spin_orbit_coupling_included": true, "bare_ionisation_energy_eV": 9.23, "bare_electron_affinity_eV": 6.23}, "film": {"formula": "LaTe", "space_group": "Fm-3m", "lattice_lengths_A": [6.466, 6.466, 6.466], "face": "(100)", "cells_in_the_ending": 1, "outer_planes_before_relaxing": "LaTe, LaTe at 3.2 Å", "note": "The lattice lengths are the unstrained crystal's, and the bare levels the strained film's.", "bare_work_function_eV": 2.96}, "fit": "1 cell of LaTe(100) on 2 of GaN(100), with [01-1] along [001], in 20.2 Å² and 44 atoms; the film is strained by −1.7% and −1.7% in the plane and +0.6% along its normal", "values": {"electron_barrier_eV": 1.48, "hole_barrier_eV": 1.53, "work_of_separation_J_per_m2": 3.04, "shortest_distance_across_A": 2.2, "interface_dipole_eV": -4.75}, "standard_errors": {"work_of_separation_J_per_m2": 0.27, "electron_barrier_eV": 0.19, "hole_barrier_eV": 0.19, "interface_dipole_eV": 2.08, "shortest_distance_across_A": 0.1}, "definitions": {"electron_barrier_eV": "The substrate's conduction edge less the Fermi level.", "hole_barrier_eV": "The Fermi level less the substrate's valence edge.", "work_of_separation_J_per_m2": "The energy to part the interface into two relaxed slabs, with the film still strained.", "shortest_distance_across_A": "The shortest distance between an atom of the substrate and one of the film.", "interface_dipole_eV": "How far joining raises the film's levels against the substrate's, from where a common vacuum level puts them.", "standard_errors": "Rough allowances for tied endings, a field in a slab, charge in r²SCAN's bands or a semimetal's gap on the k-mesh. They aren't statistical, and leave out the method's own error."}, "search": ["the learned potential PET-MAD, with D3's dispersion, relaxed 32 placings of 2 pairs of endings, and has a work of separation of 2.81 J/m² for this one", "GaN(100) is made neutral by a partly filled outer plane, and ends, before relaxing and in 2 cells of its face, in N, Ga₂ at 1.1 Å, N₂ at 2.2 Å", "LaTe ends, before relaxing and in one cell of its face, in LaTe, LaTe at 3.2 Å"], "other_endings": ["in the same DFT with GaN ending in Ga, N₂ at 1.1 Å, Ga₂ at 2.2 Å, which ranks 0.16 J/m² behind: electron barrier 1.12 eV, hole barrier 1.89 eV, dipole −0.60 eV and work of separation 2.51 J/m² (its joined cell's furthest atom, of La, moved 1.74 Å; less sure, for a rearranged joined cell)", "another pair of endings ties with the first, in this ranking or in the potential's alone, so its values could have come first"], "bonding": "shortest distance across 2.20 Å (La–N, the film's atom first); contacts within 1.17 times their covalent radii and 0.7 Å of both atoms' shortest: La–N 4.9 per nm² at 2.20 Å", "structure": {"cell_A": [[3.18, 3.18, 0.0], [-3.18, 3.18, 0.0], [0.0, 0.0, 46.08]], "symbols": "N Ga Ga N N Ga Ga N N Ga Ga N N Ga Ga N N Ga Ga N N Ga Ga N N Ga Ga N N Ga Ga N N Ga Ga N La Te La Te La Te La Te", "substrate_atoms": 36, "positions_from_the_learned_potential_A": [[-0.06, 1.59, 6.57], [0.01, 0.26, 7.78], [0.01, 2.92, 7.78], [1.59, 3.18, 8.89], [-1.59, 3.18, 8.88], [-1.57, 4.77, 10.02], [1.57, 4.77, 10.02], [-0.0, 1.59, 11.13], [0.0, 4.77, 11.14], [3.18, 3.18, 12.26], [-0.0, 3.18, 12.26], [1.59, 3.18, 13.38], [-1.59, 3.18, 13.38], [-1.59, 4.77, 14.51], [-1.59, 1.59, 14.51], [-0.0, 1.59, 15.63], [-0.0, 4.77, 15.63], [-3.18, 3.18, 16.76], [0.0, 3.18, 16.76], [1.59, 3.18, 17.88], [-1.59, 3.18, 17.88], [1.59, 1.59, 19.0], [1.59, 4.77, 19.0], [0.0, 1.59, 20.13], [-0.0, 4.77, 20.13], [0.0, 0.0, 21.24], [0.0, 3.18, 21.25], [1.59, 3.17, 22.37], [-1.59, 3.18, 22.36], [-1.58, 4.76, 23.49], [1.58, 4.77, 23.48], [-0.01, 1.6, 24.59], [0.0, 4.75, 24.61], [-3.16, 3.19, 25.69], [0.07, 3.13, 25.78], [-1.63, 3.3, 26.82], [-0.6, 1.36, 39.06], [-0.6, 4.53, 39.51], [-0.6, 4.53, 36.16], [-0.6, 1.35, 35.97], [-0.6, 1.34, 32.73], [-0.6, 4.53, 32.84], [-0.72, 4.58, 28.37], [-0.65, 1.41, 29.62]], "relaxed_positions_A": [[-0.06, 1.59, 6.57], [0.01, 0.26, 7.78], [0.01, 2.92, 7.78], [1.59, 3.18, 8.89], [-1.59, 3.18, 8.88], [-1.57, 4.77, 10.02], [1.57, 4.77, 10.02], [-0.0, 1.59, 11.13], [0.0, 4.77, 11.14], [3.18, 3.18, 12.26], [0.0, 3.18, 12.26], [1.59, 3.18, 13.38], [-1.59, 3.18, 13.38], [-1.59, 4.77, 14.51], [-1.59, 1.59, 14.51], [0.0, 1.59, 15.63], [0.0, 4.77, 15.63], [-3.18, 3.18, 16.76], [0.0, 3.18, 16.76], [1.59, 3.18, 17.88], [-1.59, 3.18, 17.88], [1.59, 1.59, 19.0], [1.59, 4.77, 19.0], [0.0, 1.59, 20.13], [0.0, 4.77, 20.13], [-0.0, 0.0, 21.25], [-0.0, 3.18, 21.25], [1.59, 3.18, 22.37], [-1.59, 3.19, 22.36], [-1.58, 4.77, 23.5], [1.58, 4.78, 23.48], [-0.01, 1.6, 24.59], [0.01, 4.77, 24.61], [-3.16, 3.2, 25.73], [0.04, 3.15, 25.76], [-1.61, 3.3, 26.85], [-0.6, 1.35, 39.11], [-0.6, 4.53, 39.56], [-0.6, 4.53, 36.21], [-0.6, 1.35, 36.02], [-0.59, 1.35, 32.77], [-0.59, 4.53, 32.88], [-0.71, 4.46, 28.48], [-0.65, 1.3, 29.67]], "largest_force_eV_per_A": 0.047}, "notes_on_the_results": {"warnings": ["The slab of GaN carries a field, by which its levels are put 0.40 eV higher at the interface than in its middle. The values are less sure for that.", "Alone, the slab of GaN has states deep in its gap, as a face that isn't fully reconstructed does. Its bare levels, the dipole and the work may therefore be far from a real surface's."]}, "run_times": ["structure search with the learned potential PET-MAD and D3 (44 atoms): 135 s on 16 vCPUs (AMD EPYC).", "r²SCAN+rVV10 potentials and edges of a bulk crystal in our DFT code (2 atoms): 6 s on 16 vCPUs (AMD EPYC).", "HSE06 band edges of a bulk crystal in our DFT code (2 atoms): 4 s on 16 vCPUs (AMD EPYC).", "r²SCAN+rVV10 relaxation of a slab in our DFT code, 5 runs (8 to 44 atoms): 24 to 88 s each on 16 vCPUs (AMD EPYC, Intel Xeon).", "r²SCAN+rVV10 single point of a slab in our DFT code, 5 runs (8 to 44 atoms): 8 to 132 s each on 16 vCPUs (AMD EPYC, Intel Xeon)."]}